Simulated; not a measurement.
{"formula": "HfGe(BO3)2", "space_group": "R-3", "property": "lattice thermal conductivity", "of": {"temperature_K": 300}, "method": {"name": "harmonic phonons by finite displacements in r²SCAN", "program": "Our DFT code for the forces and phonopy 4.13 for the interpolation, with our own scripts for the force constants and sums", "known_error": "In our tests of r²SCAN, 11 of 136 crystals with a measured structure had an imaginary mode, and in 7 crystals whose lowest mode was at 20i to 73i cm⁻¹, VASP's lay within 9 cm⁻¹ of it."}, "notes": ["Wavevectors q are in the reciprocal axes of the conventional cell.", "The values leave out spin–orbit coupling.", "The remaining notes are on the crystal's structure and ground state.", "The gap in r²SCAN is typically 20 to 30% too narrow, by our tests."], "caution": "Some of these results are doubtful; see the notes after them.", "structure": {"cell": {"a": 4.923, "c": 15.9}, "sites": [["Ge", "3a", 0, 0, 0], ["Hf", "3b", 0, 0, 0.5], ["B", "6c", 0, 0, 0.2444], ["O", "18f", 0.0383, 0.4058, 0.9108]], "relaxed_in": "r²SCAN", "starting_structure": "a guess, made by putting other elements into a known structure and scaling its cell"}, "values": {"conductivity_W_per_m_K": null}, "ground_state": {"method": "r²SCAN", "program": "our DFT code", "energy_above_hull_meV_per_atom": 149, "magnetic_order": "none"}, "notes_on_the_results": {"notes": ["No conductivity was calculated, since the Boltzmann equation needs every phonon to be real.", "There are imaginary modes at 7 of the 8 wavevectors that were calculated. The lowest calculated mode is 128i cm⁻¹ at q = (0, 1/2, 1). It has 58% of its kinetic energy on O and 29% on Ge. O moves furthest. So the crystal would distort at 0 K, unless zero-point motion prevents it. Heat can make such a structure stable, which harmonic phonons can't show."]}, "run_times": {"this_property": ["Our DFT code, r²SCAN single point, 51 runs: from 7 s (10 atoms, 128 k-points) to 49 s (20 atoms, 64 k-points) on 4 vCPUs (AMD EPYC), summing to 23 min.", "Our DFT code, r²SCAN single point, 60 runs (40 atoms, 32 k-points): 12 to 25 s each on 16 vCPUs, summing to 18 min.", "Our DFT code, r²SCAN DFPT permittivity and Born charges with their ground state (10 atoms, 98 k-points, further k-points of its own for the field's response): 8 s on 16 vCPUs (AMD EPYC).", "phonopy, phonon spectrum and thermal properties from given force constants (10 atoms): 5 s on 4 vCPUs (Intel Xeon).", "phonopy, phonon density of states from given force constants (10 atoms): 3 s on 4 vCPUs (Intel Xeon).", "Together these used 6.4 vCPU-hours."]}}